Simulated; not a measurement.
{"formula": "Sc2AsS", "space_group": "P6_3/mmc", "property": "Bader charges", "method": {"name": "r²SCAN, with Bader's analysis of the density", "program": "our DFT code", "known_error": "In our tests on over 100 crystals, our DFT code's and VASP's mean charges of an element differed by 0.01 e in the median, and by about 0.3 e at most, in perchlorates, where our DFT code's match a calculation with all the electrons."}, "notes": ["A Bader charge is not an oxidation state: in a salt it's usually smaller, and in an alloy it also counts how the atoms share the space.", "Our own script averages the atoms' charges, and gives any maximum of the density on a bond between two like atoms of a non-metal or metalloid to those atoms.", "Electrons between the atoms, as in an electride, count as an atom's unless the density has a maximum there."], "structure": {"cell": {"a": 3.759, "c": 12.689}, "sites": [["Sc", "4f", "1/3", "2/3", 0.6207], ["As", "2a", 0, 0, 0], ["S", "2c", "1/3", "2/3", 0.25]], "relaxed_in": "r²SCAN", "starting_structure": "a guess, made by putting other elements into a known structure and scaling its cell"}, "values": {"mean_charges_e": {"Sc": 1.65, "As": -1.81, "S": -1.49}, "mean_basin_volumes_Å3": {"Sc": 11.0, "As": 28.9, "S": 26.8}}, "ground_state": {"method": "r²SCAN", "program": "our DFT code", "energy_above_hull_meV_per_atom": 35, "magnetic_order": "none"}, "notes_on_the_results": {"notes": ["The remaining notes are on the crystal's structure and ground state.", "Another structure of this formula, one built by analogy with a form of Y₂AsS, in space group R-3m, lies 28 meV per atom below the crystal."]}, "run_times": {"this_property": ["Our DFT code, r²SCAN single point with Bader charges (8 atoms, 676 k-points): 16 s on 4 vCPUs (AMD EPYC)."]}}